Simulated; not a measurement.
{"formula": "Nb2NiTe5", "space_group": "Cmcm", "property": "plasma frequency and Fermi velocity", "method": {"name": "r²SCAN+rVV10", "program": "The DFT code and BoltzTraP2 26.3.1", "known_error": "In our tests on 28 metals, its plasma frequencies missed the measured ones by 13% in the median and were mostly too high, most of all in the magnets Fe and FeSn, at 1.7 and 2.6 times the measured."}, "notes": ["BoltzTraP2 interpolated the bands from 11448 irreducible k-points. The sums over the Fermi surface are at 300 K, without spin–orbit coupling. The plasma frequency is Drude's, unscreened. All electrons are taken to have one mean free path λ, which isn't calculated. Correlations that make electrons heavier are left out."], "caution": "Some of these results are doubtful; see the notes after them.", "structure": {"cell": {"a": 3.628, "b": 14.136, "c": 16.729}, "sites": [["Ni", "4c", 0, 0.211, 0.25], ["Nb", "8f", 0, 0.2726, 0.6128], ["Te", "4c", 0, 0.8339, 0.25], ["Te", "8f", 0, 0.0853, 0.1456], ["Te", "8f", 0, 0.3584, 0.0446]], "relaxed_in": "r²SCAN+rVV10", "starting_structure": "a guess, made by putting other elements into another crystal's structure, and relaxing or resizing it with learned potentials"}, "values": {"plasma_frequency_eV": 1.0, "rms_fermi_velocity_1e5_m_per_s": 2.05, "resistivity_times_mean_free_path_1e-16_ohm_m2": 117, "lowest_plasma_frequency_eV": 0.33, "highest_plasma_frequency_eV": 1.47, "resistivity_times_mean_free_path_along_best_axis_1e-16_ohm_m2": 59.9, "resistivity_times_mean_free_path_along_worst_axis_1e-16_ohm_m2": 659}, "ground_state": {"method": "r²SCAN+rVV10", "program": "dft", "energy_above_hull_meV_per_atom": 8, "magnetic_order": "none"}, "notes_on_the_results": {"notes": ["The plasma frequency is 1.47 eV along a, 0.87 along c and 0.33 along b, with a root mean square of 1.00. On their own k-mesh, these sums have 0.25 states per eV and atom at the Fermi level.", "The resistivity times λ is 59.9 × 10⁻¹⁶ Ω m² along a, 136 along c and 659 along b, with a harmonic mean of 117.", "In this method it has few carriers, whose number rests on a slight overlap of the bands, so these figures are only rough."]}, "run_times": {"this_property": ["r²SCAN+rVV10 single point with band energies, 29 runs (16 atoms, 225 k-points): from 28 s (bands at 110 k-points) to 1.8 min (bands at 954 k-points) on 16 vCPUs, summing to 32 min.", "BoltzTraP2, band interpolation and Boltzmann transport, 5 runs (16 atoms, 10 bands): from 2 s (54 irreducible k-points) to 17 s (1,617 irreducible k-points) on 4 vCPUs (AMD EPYC), summing to 30 s.", "BoltzTraP2, band interpolation and Boltzmann transport, 2 runs (16 atoms, 10 bands): 79 s (4,320 irreducible k-points) and 8.0 min (11,448 irreducible k-points) on 32 vCPUs (AMD EPYC).", "Together these used 14 vCPU-hours."]}}